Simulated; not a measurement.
{"property": "local vibrational modes of a defect", "host": "polar orthorhombic HfO₂", "formula": "HfO2", "defect": "Si on a site of Hf paired with an interstitial H", "symbol": "Si_Hf–H_i", "charge": "+1", "space_group_of_the_host": "Pca2_1", "series": ["Local modes of an interstitial H paired with another defect, in polar orthorhombic HfO₂", "Local modes of Si_Hf–H_i in polar orthorhombic HfO₂, by charge", "Local modes of Si_Hf–H_i(+1) across hosts"], "method": "Every value is calculated by DFT, and not measured, in the plane-wave PAW program VASP 6.6.1, and is in the meta-GGA r²SCAN unless it's under another method's name. The cell has 96 sites, on the lattice of r²SCAN in our DFT code, with one mean-value k-point, a cutoff of 500 eV and the PAW files H_GW, Hf_sv_GW, O_GW_new and Si. Its charge has a uniform background, and its forces no correction for that. Each run began with a rough one in PBEsol, from neutral atoms, whose mismatch in charge can set off a BRMIX warning there. The form and spin that it starts from were the lowest at this charge in HSE06, in a search of many sites, shapes and spins in our DFT code, on an earlier build, in which this charge is stable for some Fermi levels. That leaves out states whose carrier spreads into the host's bands. Such a search misses a lower form in about 4% of cases. r²SCAN relaxed that start, and moved each light atom (H#2 and Si#1) by ±0.02 Å along three axes. The other force constants began as the perfect supercell's in r²SCAN, with guessed springs for new bonds. Those that a local mode needs were then calculated, by further moves along it, until at least 95% of it lay along calculated moves. That analysis is by our own code. To compare methods, the screened hybrid HSE06 and the GGAs PBEsol and RPBE were each set to relax the defect in that cell, and to move it there along the highest of those modes, up to three (only the highest of a degenerate set), allowing for a small change in their shape. All keep that one lattice. Each method's own would change its values. A stretch's anharmonic levels solve Schrödinger's equation on r²SCAN's curve along that mode alone. That leaves out its coupling to bends, rotation and the neighbours' own motion, which matters most for H between two atoms or in a strong hydrogen bond. There is no dispersion term, spin–orbit coupling, temperature or zero-point expansion of the lattice.", "lab_check": "For modes of H, r²SCAN passed a check against 43 measured lines, mostly stretches, in Si, Ge, III–V and II–VI compounds and oxides. Taking the anharmonic fundamental where one is given, it was 3.3% off on average and 12% at worst, and its changes between defects in one host were 15% off, with the right sign in all 61 that were over 3%. Ten of those stretches have only a harmonic value, which was 5% too high on average. With the same anharmonic shifts, HSE06 was about 4% off (mostly too high), PBEsol 6% (mostly too low) and RPBE 3%. For modes of heavier atoms, r²SCAN passed a check against 45 measured lines in semiconductors, with none in an oxide. It found no mode for one. Its harmonic values of the rest were 2.0% off on average and 9% at worst, and its changes between defects in one host were 8% off, with the right sign in 269 of the 270 that were over 3%. HSE06 was about 2% off, and PBEsol and RPBE 3 to 4% too low. Over both H and heavier atoms, 45 isotope shifts were 4.6% off. Most of the measured lines were read in abstracts, reviews and tables, and no mode in a gap of the host's bands was among them.", "known_error": "In 95 defects in oxides, nitrides and other crystals with wide gaps, a cell of about twice this size changed local modes by 0.5% on average and 2.6% at most, but for one that relaxed otherwise. A 2×2×2 k-mesh changed those of about 120 defects by 0.2% on average and 3% at most. Harder PAW files at 950 eV changed 115 defects' modes by 0.5% on average and 7% at most. Moving every atom changed three defects' by at most 0.2%. A mode near a band's edge can count as local in one cell and not in another, and one can be missed if it's weakly localised, above all in a gap, or if it lies mostly on a displaced neighbour. Under 1,000 cm⁻¹ HSE06's values, which come from its forces, are now and then rough. ", "definitions": "A local mode here lies outside the perfect crystal's phonon bands (over 1% above their top, or in a gap and 2.5% clear of them), and has at least 30% of its kinetic energy on the light atoms and their neighbours. The defect's other atoms may have modes of their own, which are given apart, and only where they were calculated and lie over 2% above the bands. The point group is that of the atoms within about 3 Å of the defect, to 0.05 Å. Modes that it makes degenerate are given as one, at their mean, since the cell's shape and its k-points can split them, and can lower the point group too. Wavenumbers are harmonic unless they're called anharmonic, and are for each element's commonest isotope. Whether a mode shows in infrared absorption or Raman scattering isn't calculated. A light atom's force constants and own wavenumbers are with every other atom held, along its three principal axes, and aren't lines of a spectrum. Its quartiles are those of the wavenumbers among which its kinetic energy along that axis is shared once all atoms move. Inside the host's bands these are rough, since they rest mostly on the perfect crystal's force constants, and are no sharp lines. A small v is a vacancy.", "structure_in_r²SCAN": {"shape": "One Si lies 0.46 Å from a 7-fold site of Hf, with 6 O at 1.78 to 1.86 Å and 1 H at 2.17 Å. One H lies between the sites, with 1 O at 0.98 Å. Those two atoms are 2.17 Å apart.", "point_group": "C1", "atoms_Å": {"Si#1": "0.000 0.000 0.000", "H#2": "1.802 -0.510 -1.090", "O#3": "1.111 -1.166 -0.864", "O#4": "-0.174 -0.985 1.473", "O#5": "-1.363 -0.924 -0.772", "O#6": "-0.979 1.212 0.957", "O#7": "-0.410 1.146 -1.394", "O#8": "1.442 0.926 0.735", "Hf#9": "3.418 0.009 -2.890", "O#10": "2.215 1.137 -1.718"}, "largest_force_left_eV/Å": 0.009}, "electrons_in_r²SCAN": {"net_spin_μB": 0, "least_gap_within_one_spin_at_the_k_point_eV": 5.02, "energies_of_other_net_spins_above_it_unrelaxed_eV": {"2 μB": 5.06}}, "top_of_the_host's_phonon_bands_in_r²SCAN": "786 cm⁻¹, from the force constants of a perfect cell of 144 sites. Those lack the long-range field of the longest longitudinal optical waves, which may lie higher, or in a gap. Without that field a gap among the optical bands can also close, and a mode in it then isn't listed.", "local_modes": [{"r²SCAN_wavenumber_cm⁻¹": 3446, "degeneracy": 1, "lies": "338% above the host's phonon bands", "motion": "It mainly stretches O#3–H#2.", "shares_of_its_kinetic_energy": {"H#2": 0.94, "O#3": 0.06}, "moves_for_a_longest_of_1": {"H#2": "0.74 0.62 -0.26", "O#3": "-0.04 -0.04 0.01"}, "changes_of_bonds_with_those_moves": {"H#2–O#3": 1.06, "H#2–Hf#9": -0.8, "Si#1–H#2": 0.6}, "isotopes_in_r²SCAN": [{"change": "D in place of H at H#2", "wavenumber_cm⁻¹": 2506, "shift_cm⁻¹": -940.5, "ratio_of_H's_to_D's": 1.375}, {"change": "¹⁸O in place of ¹⁶O at O#3", "wavenumber_cm⁻¹": 3436, "shift_cm⁻¹": -10.6}], "anharmonic_in_r²SCAN": {"fundamental_cm⁻¹": "not given, as the stretch pulls on the neighbours too hard for one coordinate to describe it, which makes its harmonic value rough too", "change_in_O#3–H#2_in_Å_and_energy_in_eV": ["-0.258 2.892", "-0.129 0.485", "0.000 0.000", "0.129 0.254", "0.258 0.751", "0.387 1.263", "0.516 1.705"]}, "by_method_cm⁻¹": {"r²SCAN": 3446, "HSE06": 3557, "PBEsol": 3156, "RPBE": 3262}, "methods'_range_as_%_of_their_mean": 12.0}, {"r²SCAN_wavenumber_cm⁻¹": 1211, "degeneracy": 1, "lies": "54% above the host's phonon bands", "motion": "H#2 moves across its bond to O#3: a bend, or wag.", "shares_of_its_kinetic_energy": {"H#2": 0.93, "O#3": 0.05}, "moves_for_a_longest_of_1": {"H#2": "0.39 -0.67 -0.63", "O#3": "0.01 0.05 0.02"}, "changes_of_bonds_with_those_moves": {"H#2–Hf#9": -0.58, "Si#1–H#2": 0.82}, "isotopes_in_r²SCAN": [{"change": "D in place of H at H#2", "wavenumber_cm⁻¹": 892, "shift_cm⁻¹": -318.6, "ratio_of_H's_to_D's": 1.357}, {"change": "¹⁸O in place of ¹⁶O at O#3", "wavenumber_cm⁻¹": 1207, "shift_cm⁻¹": -3.4}], "by_method_cm⁻¹": {"r²SCAN": 1211, "HSE06": 1215, "PBEsol": 1208, "RPBE": 1214}, "methods'_range_as_%_of_their_mean": 0.6}], "light_atoms_in_r²SCAN": [{"atom": "H#2", "neighbours_Å": {"O#3": 0.979, "Hf#9": 2.475}, "angle_between_them_°": 140, "nearest_N_O_or_F_that_it_faces": "O#10, at 1.81 Å from it and 2.69 Å from O#3, with an angle of 148° at the H", "principal_axes": [{"axis": "-0.74 -0.62 0.26", "force_constant_eV/Å²": 41.6, "own_wavenumber_cm⁻¹": 3350, "quartiles_cm⁻¹": [3450, 3450, 3450]}, {"axis": "-0.36 0.69 0.63", "force_constant_eV/Å²": 5.08, "own_wavenumber_cm⁻¹": 1171, "quartiles_cm⁻¹": [1210, 1210, 1210]}, {"axis": "-0.57 0.37 -0.73", "force_constant_eV/Å²": 1.15, "own_wavenumber_cm⁻¹": 556, "quartiles_cm⁻¹": [440, 600, 640]}], "harmonic_zero_point_energy_saved_by_D_meV": 89}, {"atom": "Si#1", "neighbours_Å": {"O#4": 1.78, "O#5": 1.819, "O#3": 1.828, "O#6": 1.828, "O#7": 1.851, "O#8": 1.864, "H#2": 2.166}, "principal_axes": [{"axis": "-0.62 0.22 0.76", "force_constant_eV/Å²": 27.2, "own_wavenumber_cm⁻¹": 514, "quartiles_cm⁻¹": [400, 500, 580]}, {"axis": "0.25 -0.85 0.46", "force_constant_eV/Å²": 22.4, "own_wavenumber_cm⁻¹": 467, "quartiles_cm⁻¹": [370, 440, 510]}, {"axis": "0.74 0.47 0.47", "force_constant_eV/Å²": 19.3, "own_wavenumber_cm⁻¹": 433, "quartiles_cm⁻¹": [350, 410, 460]}]}], "bonds_by_method_Å": {"H#2–O#3": {"r²SCAN": 0.979, "HSE06": 0.974, "PBEsol": 1.003, "RPBE": 0.992}, "H#2···O#10": {"r²SCAN": 1.81, "HSE06": 1.831, "PBEsol": 1.713, "RPBE": 1.726}, "mean from Si#1 to O#4, O#5, O#3, O#6 and O#7": {"r²SCAN": 1.821, "HSE06": 1.817, "PBEsol": 1.829, "RPBE": 1.83}}, "host_crystal": {"primitive_cell_Å": ["0.0000 5.0301 0.0000", "0.0000 0.0000 5.0588", "5.2461 0.0000 0.0000"], "supercell_matrices": {"96 sites": [[0, 0, 2], [1, 2, 0], [-2, 0, 1]]}}, "run_times": ["r²SCAN relaxation, force constants and local modes, in VASP, in the small cell (97 atoms): 2,366 s on 32 vCPUs (Intel Xeon).", "HSE06 relaxation and displacements, in VASP, in the small cell (97 atoms): 5,700 s on 32 vCPUs (AMD EPYC).", "PBEsol relaxation and displacements, in VASP, in the small cell (97 atoms): 1,372 s on 16 vCPUs (Intel Xeon).", "RPBE relaxation and displacements, in VASP, in the small cell (97 atoms): 1,279 s on 16 vCPUs (AMD EPYC).", "r²SCAN single point at another spin, in VASP, in the small cell (97 atoms): 258 s on 32 vCPUs (AMD EPYC)."]}